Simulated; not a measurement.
{"series": "The size of an interstitial C in crystals with a gap, at the charge 0", "what_changes": "the host", "about": "These values are gathered from the members' own records, and the series may have further members that aren't given here. A pair of members is compared in the methods that have both. The methods disagree on it if two put it in opposite orders, each by more than any stated margin, and it's otherwise too close to tell if one is within that margin. Signs are counted likewise. A percentage is null where the mean size is within the margin. Agreement between methods doesn't show that they're right.", "quantities": [{"quantity": "the relaxation volume, in Å³", "methods_and_checks": ["Plane-wave PAW DFT, from supercells' stresses, with each method on its own lattice. Against measurements, and as a share of their mean size, HSE06 missed the volumes of 12 dopants in Si, Ge, GaAs and diamond by 20% on average, the pressure shifts of 16 levels in Si, Ge, GaAs and InP by 19%, and the traceless dipoles of 6 defects in Si and diamond by 26%, with every clear sign right. Most of those levels' shifts are largely the band's own. No other host was checked, and so no oxide or nitride."], "members": [{"member": "3C-SiC", "HSE06": 13.0}, {"member": "4H-SiC", "HSE06": 13.1, "r²SCAN": 13.4}, {"member": "SiGe ordered as zinc blende", "HSE06": 9.3, "DD-r²SCAN": 9.6, "r²SCAN": 9.7}, {"member": "diamond", "HSE06": 10.5, "DD-r²SCAN": 10.6, "r²SCAN": 10.8}, {"member": "germanium", "note": "This volume may depend on the supercell."}, {"member": "silicon", "HSE06": 7.8, "DD-r²SCAN": 7.9, "r²SCAN": 7.9}, {"member": "wurtzite AlN", "HSE06": 13.1, "DD-r²SCAN": 13.0}, {"member": "zinc-blende GaAs", "HSE06": 14.2, "DD-r²SCAN": 14.3, "r²SCAN": 14.4}, {"member": "α-Al2O3", "HSE06": 11.8, "DD-r²SCAN": 11.5, "r²SCAN": 11.9}, {"member": "α-quartz", "note": "At the charge 0 the added C has taken a site of O, and the atom between the sites is the O that it ousted. This volume may depend on the supercell."}, {"member": "β-Ga2O3", "HSE06": 13.4, "DD-r²SCAN": 12.8, "r²SCAN": 13.3}, {"member": "β-Si3N4", "note": "At the charge 0 the added C has taken a site of N, and the atom between the sites is the N that it ousted."}]}]}